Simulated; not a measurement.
{"series": "Adsorption of compounds of Hf on α-cristobalite SiO₂(101) with 4.9 Si–CH₃ per nm²", "what_changes": "the ligands", "about": "These values are gathered from the members' own records, and the series may have further members that aren't given here. A pair of members is compared in the methods that have both. The methods disagree on it if two put it in opposite orders, each by more than any stated margin, and it's otherwise too close to tell if one is within that margin. Signs are counted likewise. A percentage is null where the mean size is within the margin. Agreement between methods doesn't show that they're right.", "quantities": [{"quantity": "adsorption energy, in eV", "methods_and_checks": ["Plane-wave PAW DFT, with one adsorbate in a periodic slab's cell. A learned potential proposed the poses, r²SCAN+rVV10 relaxed the best, and the other functionals took its lowest structure, which they relaxed again on metals and left as it was elsewhere, so another form may be lower in them. Each value is for the lowest structure found in which the adsorbate stays whole, counted from the clean slab and the free adsorbate, and is negative for binding. A member that reacted in every start, or in effect in its lowest structure, is missing. Reactions weren't searched for and no barrier was calculated, so a member with no remark on a lower product may be only metastable too. Members can also differ in their cell, as each one's coverage shows, and unlike surfaces in their slab's thickness and in how fully they're ended."], "members": [{"member": "HfCl4", "note": "0.6 per nm²; no bond to the surface; its class is unchecked against measurements", "r²SCAN+rVV10": -0.32, "rev-vdW-DF2": -0.28, "RPBE-D3": -0.36, "HSE06-D3": -0.44, "ωB97M-V": -0.36}, {"member": "HfCp(NMe2)3", "note": "0.6 per nm²; no bond to the surface; its class is unchecked against measurements", "r²SCAN+rVV10": -0.63, "rev-vdW-DF2": -0.55, "RPBE-D3": -0.64, "HSE06-D3": -0.71, "ωB97M-V": -0.74}, {"member": "Hf(NEtMe)4", "note": "0.6 per nm²; no bond to the surface; its class is unchecked against measurements. ", "r²SCAN+rVV10": -0.66, "rev-vdW-DF2": -0.57, "RPBE-D3": -0.7, "HSE06-D3": -0.73, "ωB97M-V": -0.77}], "agreement": {"margin": 0.05, "all methods": {"on_each_member's_sign": {"agree": 3, "disagree": 0}, "on_each_pair's_order": {"agree": 2, "disagree": 0, "too_close_to_tell": 1}}, "rev-vdW-DF2 against r²SCAN+rVV10": {"on_each_member's_sign": {"agree": 3, "disagree": 0}, "on_each_pair's_order": {"agree": 2, "disagree": 0, "too_close_to_tell": 1}, "mean_difference": 0.07, "mean_absolute_difference_as_percent_of_the_mean_size": 13.0, "mean_absolute_difference_in_changes_between_members_as_percent_of_their_mean_size": 14.7}, "RPBE-D3 against r²SCAN+rVV10": {"on_each_member's_sign": {"agree": 3, "disagree": 0}, "on_each_pair's_order": {"agree": 2, "disagree": 0, "too_close_to_tell": 1}, "mean_difference": -0.03, "mean_absolute_difference_as_percent_of_the_mean_size": 5.6, "mean_absolute_difference_in_changes_between_members_as_percent_of_their_mean_size": 8.8}, "HSE06-D3 against r²SCAN+rVV10": {"on_each_member's_sign": {"agree": 3, "disagree": 0}, "on_each_pair's_order": {"agree": 2, "disagree": 0, "too_close_to_tell": 1}, "mean_difference": -0.09, "mean_absolute_difference_as_percent_of_the_mean_size": 16.8, "mean_absolute_difference_in_changes_between_members_as_percent_of_their_mean_size": 14.7}, "ωB97M-V against r²SCAN+rVV10": {"on_each_member's_sign": {"agree": 3, "disagree": 0}, "on_each_pair's_order": {"agree": 2, "disagree": 0, "too_close_to_tell": 1}, "mean_difference": -0.0867, "mean_absolute_difference_as_percent_of_the_mean_size": 16.1, "mean_absolute_difference_in_changes_between_members_as_percent_of_their_mean_size": 20.6}}}]}